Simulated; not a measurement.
{"formula": "Fr2AgNbS4", "space_group": "Fddd", "property": "orbital make-up of the electronic states", "method": {"name": "r²SCAN+rVV10, with Löwdin's projections of the states", "program": "our DFT code", "known_error": "In our tests on 61 crystals, our DFT code and VASP agreed within 0.05 eV on a centre and 1 point on a share nine times in ten, but another choice of orbitals often changes a share by 10 to 60% of itself, and typically moves a centre by 0.1 eV, or by 0.3 for an early metal's d and 0.7 for a metal's p."}, "notes": ["Our DFT code projects the states on free atoms' orbitals, made orthogonal by Löwdin's method, and our own script averages over energy, so counts and shares are approximate.", "A shell's centre is the mean energy of the middle 80% of its filled states, over all its element's atoms, and its marks are the means around their 10% and 90% points. Its count includes its share of the bonds, so a formally empty shell has one too.", "Energies are from the valence-band top, and states are counted down to −12 eV, or −17 for Nb 4d and S 3p. A shell may have gaps between its marks, so its centre is a mean and needn't be a level. Weight in a distant band can pull a mark far out, and the centre too.", "The shares of the highest filled and the lowest empty state are means over any states that are degenerate with them. Those within 0.3 eV can differ, since a flatter band nearby can outweigh that state.", "The rest of the states lies in shells that aren't named, such as most elements' outer s, or in no orbital, as between the atoms. Most metals' empty p shells aren't projected on, so their neighbours' counts and shares take in part of that weight.", "The values leave out spin–orbit coupling.", "The remaining notes are on the crystal's structure and ground state.", "Nearly all the compounds of Fr from which the hull is built are copies of like elements' compounds, so a missing competing phase is likelier than usual.", "r²SCAN+rVV10 puts Cu's and Ag's filled d levels too high, so such a compound's gap is typically 0.6 to 1.1 eV too narrow, and can close."], "structure": {"origin_choice": 2, "cell": {"a": 5.948, "b": 14.276, "c": 24.888}, "sites": [["Fr", "16g", 0.125, 0.125, 0.4458], ["Ag", "8a", 0.125, 0.125, 0.125], ["Nb", "8b", 0.125, 0.125, 0.625], ["S", "32h", 0.0925, 0.2804, 0.9286]], "relaxed_in": "r²SCAN+rVV10", "starting_structure": "a guess, made by putting other elements into another crystal's structure, with its cell estimated from like compounds, by learned potentials and a fit to DFT's volumes"}, "values": {"filled_shells": {"Ag 4d": {"electrons_per_atom": 9.8, "centre_eV": -3.37, "lower_mark_eV": -4.2, "upper_mark_eV": -1.2}, "Nb 4d": {"electrons_per_atom": 3.9, "centre_eV": null, "lower_mark_eV": null, "upper_mark_eV": -1.7}, "S 3p": {"electrons_per_atom": 4.8, "centre_eV": -1.9, "lower_mark_eV": -3.8, "upper_mark_eV": -0.4}}, "shares_within_0.3_eV_of_the_valence_band_top_percent": {"S 3p": 80, "Ag 4d": 17, "Nb 4d": 1, "the rest": 3}, "shares_within_0.3_eV_of_the_conduction_band_bottom_percent": {"Nb 4d": 57, "S 3p": 29, "Ag 4d": 2, "the rest": 12}, "shares_of_the_highest_filled_state_percent": {"S 3p": 81, "Ag 4d": 16, "the rest": 2}, "shares_of_the_lowest_empty_state_percent": {"Nb 4d": 58, "S 3p": 21, "Ag 4d": 1, "the rest": 20}}, "ground_state": {"method": "r²SCAN+rVV10", "program": "our DFT code", "energy_above_hull_meV_per_atom": 0, "magnetic_order": "none"}, "notes_on_the_results": {"notes": ["Part of Nb 4d lies far down, among the s bands, which pull its lower mark down to −8.6 eV, and can pull its centre too, which comes out at −2.80 eV, so neither is given as a value."]}, "run_times": {"this_property": ["Our DFT code, r²SCAN+rVV10 single point with density of states (16 atoms, 5×5×5 k-mesh, 11×11×11 k-mesh for the density of states): 3.1 min on 16 vCPUs (Intel Xeon)."]}}